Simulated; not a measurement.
{"material": "I4₁/a CaMoO₄(101) on Pnma SrIn₂O₄(001)", "family": "junctions of semiconductors and insulators", "design": {"substrate": "SrIn2O4", "film": "CaMoO4", "fit": 1}, "method": "One abrupt interface between two stoichiometric slabs in vacuum, at 0 K, with the film strained to the substrate. Indices are on the axes of each space group's standard setting. Each crystal was relaxed beforehand in r²SCAN+rVV10 in VASP. The learned potential PET-MAD ranked its faces and endings, and with D3 chose the arrangement, and but for magnetic metals and some other magnets set the film's thinning and inner displacements and each slab's far face, which DFT holds as they are. r²SCAN+rVV10 in our DFT code (PAW, 480 eV, dipole correction) relaxed up to 6 Å on each side of the interface, and the same atoms of each slab alone, for up to three pairs of endings. The values are those of the pair with the highest work of separation less the cost of its two cuts, which is the potential's less what the bare slabs gain in DFT. Band edges are those of the unstrained bulk crystals in HSE06, plus any spin–orbit shift from r²SCAN in VASP, lined up by the atoms' potentials in each slab's middle, and followed to the interface along any field there.", "check_against_measurements": {"summary": "The valence offsets were compared with published measurements on 103 pairs, whatever face was measured, and the conduction offsets on 40, many of them derived from measured gaps. They were 0.91 and 0.93 eV off (root mean square). Half of the valence offsets were within 0.38 eV, but 19 missed by over 1 eV, and the worst by 3.9 eV. Sorted afterwards, those with a face that is said to be made neutral by a partly filled plane, or with a warning of a field, did no better than predicting no change, and those with a gap of over 6 eV were about 1.2 eV off. The work and the dipole are unchecked. About a fifth of the library was added after this comparison: most of its magnets, ordered alloys and semimetals, every crystal of over 24 atoms, and those with Pr, Nd or a noble gas.", "properties": {"valence offset": {"bar": "missed, with a mean error in a change of 0.92 eV, against a bar of 0.35 and 1.76 for predicting no change", "least_change_taken_as_resolved": "0.95 eV"}, "conduction offset": {"bar": "missed, with a mean error in a change of 0.70 eV, against a bar of 0.35 and 1.42 for predicting no change", "least_change_taken_as_resolved": "0.95 eV"}}}, "known_limit": "Our DFT code often warns that a k-mesh, which is shifted off Γ, lacks the crystal's symmetry. For 107 bulk crystals with that warning, the HSE06 gaps were within 0.1 eV of VASP's. Its effect on the slabs is untested.", "warnings": ["Only those faces of SrIn₂O₄ that have small cells were tried, so it may have one of lower energy.", "Nothing tests how far the two crystals would react in time, or whether this interface could be grown. Other faces, endings or oxygen contents can give very different values."], "substrate": {"formula": "SrIn2O4", "space_group": "Pnma", "lattice_lengths_A": [9.829, 3.275, 11.516], "face": "(001)", "cells_in_the_ending": 1, "outer_planes_before_relaxing": "O, SrO at 0.7 Å, In₂ at 1.3 Å, O at 1.6 Å", "on_the_relaxed_bare_face": "each element's outermost atom lies at a depth of 0.0 Å for O, 0.7 Å for Sr and 1.0 Å for In", "hse06_gap_eV": 3.49, "r2scan_rvv10_gap_without_spin_orbit_coupling_eV": 2.58, "spin_orbit_coupling_included": true, "bare_ionisation_energy_eV": 6.8, "bare_electron_affinity_eV": 3.31}, "film": {"formula": "CaMoO4", "space_group": "I4_1/a", "lattice_lengths_A": [5.209, 5.209, 11.305], "face": "(101)", "cells_in_the_ending": 1, "outer_planes_before_relaxing": "CaO, O at 0.4 Å, O at 0.8 Å, Mo at 1.2 Å", "on_the_relaxed_bare_face": "each element's outermost atom lies at a depth of 0.0 Å for O, 0.4 Å for Ca and 1.2 Å for Mo", "note": "The lattice lengths are the unstrained crystal's, and the bare levels the strained film's.", "hse06_gap_eV": 4.82, "r2scan_rvv10_gap_without_spin_orbit_coupling_eV": 3.75, "spin_orbit_coupling_included": true, "bare_ionisation_energy_eV": 6.96, "bare_electron_affinity_eV": 2.14}, "fit": "2 cells of CaMoO₄(101) on 2 of SrIn₂O₄(001), with [11-1] along [010], in 64.4 Å² and 208 atoms; the film is strained by +3.9% and −4.5% in the plane and +0.6% along its normal", "values": {"valence_offset_eV": -1.0, "conduction_offset_eV": 0.33, "work_of_separation_J_per_m2": 0.97, "shortest_distance_across_A": 2.13, "interface_dipole_eV": -0.84, "alignment": "straddling (type I), with the lower conduction edge in SrIn₂O₄ and the higher valence edge in SrIn₂O₄"}, "standard_errors": {}, "definitions": {"valence_offset_eV": "The film's valence edge less the substrate's.", "conduction_offset_eV": "The film's conduction edge less the substrate's.", "work_of_separation_J_per_m2": "The energy to part the interface into two relaxed slabs, with the film still strained.", "shortest_distance_across_A": "The shortest distance between an atom of the substrate and one of the film.", "interface_dipole_eV": "How far joining raises the film's levels against the substrate's, from where a common vacuum level puts them."}, "search": ["the learned potential PET-MAD, with D3's dispersion, relaxed 32 placings, and has a work of separation of 1.01 J/m² for this one", "SrIn₂O₄ ends, before relaxing and in one cell of its face, in O, SrO at 0.7 Å, In₂ at 1.3 Å, O at 1.6 Å", "CaMoO₄ ends, before relaxing and in one cell of its face, in CaO, O at 0.4 Å, O at 0.8 Å, Mo at 1.2 Å"], "other_endings": [], "bonding": "shortest distance across 2.13 Å (Ca–O, the film's atom first); contacts within 1.17 times their covalent radii and 0.7 Å of both atoms' shortest: Ca–O 3.1 per nm² at 2.13–2.43 Å, O–In 1.6 per nm² at 2.39 Å, O–Sr 4.7 per nm² at 2.68–2.80 Å, Mo–Sr 1.6 per nm² at 3.38 Å", "structure": {"cell_A": [[-6.55, 0.0, 0.0], [-3.275, -9.829, 0.0], [0.0, 0.0, 56.0]], "symbols": "O O Sr In In O O O O In In Sr O O O O Sr In In O O O O In In Sr O O O O Sr In In O O O O In In Sr O O O O Sr In In O O O O In In Sr O O O O Sr In In O O O O In In Sr O O O O Sr In In O O O O In In Sr O O O O Sr In In O O O O In In Sr O O O O Sr In In O O O O In In Sr O O Ca O O O Mo O O Mo O O O Ca Ca O O O Mo O O Mo O O O Ca Ca O O O Mo O O Mo O O O Ca Ca O O O Mo O O Mo O O O Ca Ca O O O Mo O O Mo O O O Ca Ca O O O Mo O O Mo O O O Ca Ca O O O Mo O O Mo O O O Ca Ca O O O Mo O O Mo O O O Ca", "substrate_atoms": 112, "positions_from_the_learned_potential_A": [[-2.45, -0.12, 7.23], [-4.09, -7.0, 7.84], [-5.73, -2.35, 7.97], [-5.73, -5.83, 8.34], [-4.09, -9.11, 8.21], [-4.1, -4.24, 8.43], [-4.09, -1.35, 9.44], [-5.73, -8.67, 9.82], [-5.73, -5.65, 10.44], [-5.73, -0.78, 10.81], [-4.09, -4.21, 10.81], [-4.09, -7.46, 11.28], [-5.73, -2.91, 11.46], [-4.09, -0.24, 12.1], [-4.09, -5.13, 12.81], [-5.73, -7.8, 13.38], [-4.09, -2.51, 13.55], [-4.09, -9.14, 14.03], [-5.73, -5.71, 14.08], [-5.73, -0.79, 14.45], [-5.73, -3.72, 15.07], [-4.09, -6.11, 15.55], [-4.09, -9.04, 16.17], [-4.09, -4.12, 16.53], [-5.73, -0.69, 16.59], [-5.73, -7.31, 17.07], [-4.09, -2.03, 17.23], [-5.73, -4.69, 17.81], [-5.73, -9.61, 18.56], [-4.09, -6.95, 19.14], [-5.73, -2.4, 19.31], [-5.73, -5.6, 19.79], [-4.09, -9.03, 19.84], [-4.09, -4.12, 20.21], [-4.09, -1.19, 20.83], [-5.73, -8.64, 21.31], [-5.73, -5.71, 21.93], [-5.73, -0.8, 22.29], [-4.09, -4.23, 22.35], [-4.09, -7.43, 22.82], [-5.73, -2.88, 22.99], [-4.09, -0.22, 23.57], [-4.09, -5.19, 24.29], [-5.74, -7.81, 24.87], [-4.08, -2.48, 25.16], [-4.1, -9.09, 25.46], [-5.73, -5.73, 25.56], [-5.8, -0.62, 26.01], [-5.75, -3.76, 26.41], [-4.07, -6.32, 26.99], [-4.05, -9.19, 28.71], [-4.1, -4.19, 28.03], [-5.74, -0.85, 28.11], [-5.74, -7.17, 28.61], [-4.1, -2.09, 28.15], [-5.74, -4.84, 29.05], [-5.73, -0.12, 7.23], [-7.37, -7.0, 7.84], [-2.46, -2.35, 7.97], [-2.46, -5.83, 8.34], [-7.37, -9.11, 8.21], [-7.37, -4.24, 8.43], [-0.82, -1.35, 9.44], [-9.01, -8.67, 9.82], [-2.46, -5.65, 10.44], [-2.46, -0.78, 10.81], [-7.37, -4.21, 10.81], [-7.37, -7.46, 11.28], [-2.46, -2.91, 11.46], [-0.82, -0.24, 12.1], [-7.37, -5.13, 12.81], [-9.01, -7.8, 13.38], [-7.37, -2.51, 13.55], [-7.37, -9.14, 14.03], [-2.46, -5.71, 14.08], [-2.46, -0.79, 14.45], [-2.46, -3.72, 15.07], [-7.37, -6.11, 15.55], [-7.37, -9.04, 16.17], [-7.37, -4.12, 16.53], [-2.46, -0.69, 16.59], [-2.46, -7.31, 17.07], [-0.82, -2.03, 17.23], [-2.46, -4.69, 17.81], [-9.01, -9.61, 18.56], [-7.37, -6.95, 19.14], [-2.46, -2.4, 19.31], [-2.46, -5.6, 19.79], [-7.37, -9.03, 19.84], [-7.37, -4.12, 20.21], [-0.82, -1.19, 20.83], [-9.01, -8.64, 21.31], [-2.46, -5.71, 21.93], [-2.46, -0.8, 22.29], [-7.37, -4.23, 22.35], [-7.37, -7.43, 22.82], [-2.46, -2.88, 22.99], [-0.82, -0.22, 23.57], [-7.37, -5.19, 24.27], [-9.0, -7.83, 24.87], [-7.38, -2.51, 25.06], [-7.36, -9.07, 25.65], [-2.45, -5.74, 25.58], [-2.37, -0.59, 26.09], [-2.44, -3.78, 26.48], [-7.38, -6.27, 26.96], [-7.4, -9.1, 27.95], [-7.34, -4.12, 28.0], [-2.49, -0.8, 28.25], [-2.45, -7.29, 28.68], [-0.83, -2.05, 28.54], [-2.42, -4.86, 29.11], [-4.29, -7.01, 48.31], [-0.54, -1.33, 48.77], [-6.07, -5.56, 48.26], [-4.46, -3.42, 47.82], [-7.67, -5.58, 47.54], [-1.64, -3.88, 47.24], [-3.71, -5.82, 46.48], [-4.45, -4.21, 46.26], [-5.99, -1.64, 46.03], [-6.04, -4.42, 45.51], [-5.17, -8.08, 45.16], [-1.23, -2.77, 45.05], [-6.28, -6.23, 43.92], [-3.99, -5.78, 43.82], [-8.05, -4.59, 43.42], [-6.48, -2.49, 43.07], [-3.09, -4.79, 42.66], [-5.4, -8.08, 42.38], [-5.75, -5.01, 41.82], [-6.42, -3.39, 41.54], [-3.04, -5.69, 41.13], [-1.46, -3.59, 40.77], [-5.54, -2.39, 40.37], [-4.9, -6.84, 40.3], [-8.26, -5.39, 39.14], [-5.99, -4.94, 39.07], [-5.15, -8.64, 38.67], [-3.57, -6.54, 38.31], [-5.1, -3.93, 37.91], [-5.77, -2.31, 37.62], [-7.76, -4.15, 37.07], [-3.52, -7.44, 36.78], [-5.05, -4.83, 36.37], [-5.11, -7.64, 36.02], [-0.98, -1.56, 35.59], [-6.89, -6.0, 35.52], [-3.75, -4.52, 34.4], [-1.46, -4.15, 34.28], [-5.48, -2.84, 34.0], [-5.47, -5.68, 33.33], [-7.07, -3.03, 33.25], [-2.89, -6.45, 33.01], [-4.99, -8.47, 32.33], [-5.4, -6.78, 31.93], [-6.94, -3.83, 31.72], [-6.92, -6.77, 31.01], [-4.19, -6.46, 30.67], [-0.68, -0.29, 30.97], [-2.65, -2.1, 48.31], [-2.18, -6.25, 48.77], [-4.43, -0.65, 48.26], [-6.1, -8.34, 47.82], [-6.03, -0.66, 47.54], [-3.28, -8.79, 47.24], [-2.08, -0.91, 46.48], [-6.09, -9.12, 46.26], [-7.63, -6.55, 46.03], [-7.68, -9.33, 45.51], [-3.53, -3.16, 45.16], [-2.87, -7.68, 45.05], [-4.64, -1.32, 43.92], [-2.36, -0.86, 43.82], [-9.69, -9.51, 43.42], [-8.11, -7.4, 43.07], [-4.73, -9.71, 42.66], [-3.76, -3.17, 42.38], [-4.11, -0.1, 41.82], [-8.06, -8.3, 41.54], [-1.4, -0.78, 41.13], [-3.1, -8.5, 40.77], [-7.17, -7.3, 40.37], [-3.26, -1.93, 40.3], [-6.63, -0.48, 39.14], [-4.35, -0.02, 39.07], [-3.51, -3.73, 38.67], [-1.93, -1.63, 38.31], [-6.74, -8.85, 37.91], [-7.41, -7.22, 37.62], [-9.4, -9.07, 37.07], [-1.88, -2.53, 36.78], [-6.69, -9.75, 36.37], [-3.47, -2.73, 36.02], [-2.61, -6.45, 35.64], [-5.25, -1.07, 35.56], [-5.36, -9.5, 34.42], [-3.04, -9.1, 34.29], [-7.09, -7.76, 33.87], [-3.93, -0.67, 33.35], [-8.7, -8.05, 33.17], [-1.3, -1.45, 32.9], [-3.34, -3.33, 32.19], [-3.83, -1.64, 31.85], [-8.73, -8.73, 31.54], [-5.41, -1.67, 31.13], [-2.84, -0.86, 30.57], [-2.21, -5.08, 31.23]], "relaxed_positions_A": [[-2.45, -0.12, 7.23], [-4.09, -7.0, 7.84], [-5.73, -2.35, 7.97], [-5.73, -5.83, 8.34], [-4.09, -9.11, 8.21], [-4.1, -4.24, 8.43], [-4.09, -1.35, 9.44], [-5.73, -8.67, 9.82], [-5.73, -5.65, 10.44], [-5.73, -0.78, 10.81], [-4.09, -4.21, 10.81], [-4.09, -7.46, 11.28], [-5.73, -2.91, 11.46], [-4.09, -0.24, 12.1], [-4.09, -5.13, 12.81], [-5.73, -7.8, 13.38], [-4.09, -2.51, 13.55], [-4.09, -9.14, 14.03], [-5.73, -5.71, 14.08], [-5.73, -0.79, 14.45], [-5.73, -3.72, 15.07], [-4.09, -6.11, 15.55], [-4.09, -9.04, 16.17], [-4.09, -4.12, 16.53], [-5.73, -0.69, 16.59], [-5.73, -7.31, 17.07], [-4.09, -2.03, 17.23], [-5.73, -4.69, 17.81], [-5.73, -9.61, 18.56], [-4.09, -6.95, 19.14], [-5.73, -2.4, 19.31], [-5.73, -5.6, 19.79], [-4.09, -9.03, 19.84], [-4.09, -4.12, 20.21], [-4.09, -1.19, 20.83], [-5.73, -8.64, 21.31], [-5.73, -5.71, 21.93], [-5.73, -0.8, 22.29], [-4.09, -4.23, 22.35], [-4.09, -7.43, 22.82], [-5.73, -2.88, 22.99], [-4.09, -0.22, 23.57], [-4.09, -5.18, 24.29], [-5.74, -7.81, 24.88], [-4.09, -2.48, 25.13], [-4.1, -9.1, 25.45], [-5.74, -5.72, 25.56], [-5.8, -0.63, 26.01], [-5.75, -3.75, 26.42], [-4.08, -6.32, 26.98], [-4.06, -9.19, 28.71], [-4.1, -4.18, 28.02], [-5.74, -0.86, 28.1], [-5.75, -7.17, 28.61], [-4.1, -2.09, 28.21], [-5.74, -4.84, 29.06], [-5.73, -0.12, 7.23], [-7.37, -7.0, 7.84], [-2.46, -2.35, 7.97], [-2.46, -5.83, 8.34], [-7.37, -9.11, 8.21], [-7.37, -4.24, 8.43], [-0.82, -1.35, 9.44], [-9.01, -8.67, 9.82], [-2.46, -5.65, 10.44], [-2.46, -0.78, 10.81], [-7.37, -4.21, 10.81], [-7.37, -7.46, 11.28], [-2.46, -2.91, 11.46], [-0.82, -0.24, 12.1], [-7.37, -5.13, 12.81], [-9.01, -7.8, 13.38], [-7.37, -2.51, 13.55], [-7.37, -9.14, 14.03], [-2.46, -5.71, 14.08], [-2.46, -0.79, 14.45], [-2.46, -3.72, 15.07], [-7.37, -6.11, 15.55], [-7.37, -9.04, 16.17], [-7.37, -4.12, 16.53], [-2.46, -0.69, 16.59], [-2.46, -7.31, 17.07], [-0.82, -2.03, 17.23], [-2.46, -4.69, 17.81], [-9.01, -9.61, 18.56], [-7.37, -6.95, 19.14], [-2.46, -2.4, 19.31], [-2.46, -5.6, 19.79], [-7.37, -9.03, 19.84], [-7.37, -4.12, 20.21], [-0.82, -1.19, 20.83], [-9.01, -8.64, 21.31], [-2.46, -5.71, 21.93], [-2.46, -0.8, 22.29], [-7.37, -4.23, 22.35], [-7.37, -7.43, 22.82], [-2.46, -2.88, 22.99], [-0.82, -0.22, 23.57], [-7.38, -5.18, 24.27], [-9.0, -7.83, 24.88], [-7.38, -2.51, 25.05], [-7.36, -9.08, 25.63], [-2.45, -5.74, 25.57], [-2.38, -0.6, 26.09], [-2.45, -3.77, 26.49], [-7.38, -6.26, 26.96], [-7.4, -9.1, 27.94], [-7.34, -4.11, 28.0], [-2.49, -0.81, 28.24], [-2.45, -7.29, 28.65], [-0.83, -2.05, 28.58], [-2.42, -4.87, 29.11], [-4.28, -7.01, 48.31], [-0.53, -1.33, 48.77], [-6.06, -5.56, 48.26], [-4.45, -3.42, 47.82], [-7.66, -5.57, 47.54], [-1.63, -3.87, 47.24], [-3.7, -5.82, 46.48], [-4.44, -4.2, 46.26], [-5.98, -1.63, 46.03], [-6.03, -4.41, 45.51], [-5.16, -8.07, 45.16], [-1.22, -2.76, 45.05], [-6.26, -6.23, 43.92], [-3.98, -5.77, 43.82], [-8.04, -4.59, 43.42], [-6.46, -2.48, 43.07], [-3.08, -4.79, 42.66], [-5.39, -8.08, 42.38], [-5.74, -5.01, 41.82], [-6.41, -3.38, 41.53], [-3.03, -5.69, 41.13], [-1.45, -3.58, 40.77], [-5.52, -2.38, 40.37], [-4.88, -6.84, 40.3], [-8.25, -5.39, 39.14], [-5.97, -4.93, 39.07], [-5.13, -8.64, 38.66], [-3.56, -6.54, 38.31], [-5.08, -3.93, 37.91], [-5.76, -2.3, 37.62], [-7.75, -4.15, 37.07], [-3.51, -7.44, 36.78], [-5.04, -4.83, 36.37], [-5.1, -7.64, 36.02], [-0.97, -1.56, 35.6], [-6.87, -5.99, 35.49], [-3.74, -4.51, 34.39], [-1.46, -4.14, 34.29], [-5.47, -2.84, 34.0], [-5.46, -5.69, 33.35], [-7.07, -3.03, 33.24], [-2.88, -6.44, 33.01], [-4.97, -8.46, 32.33], [-5.39, -6.78, 31.94], [-6.94, -3.85, 31.73], [-6.92, -6.77, 31.02], [-4.2, -6.45, 30.67], [-0.68, -0.29, 30.96], [-2.64, -2.09, 48.31], [-2.17, -6.24, 48.77], [-4.42, -0.64, 48.26], [-6.08, -8.33, 47.82], [-6.02, -0.66, 47.54], [-3.27, -8.79, 47.24], [-2.06, -0.9, 46.48], [-6.07, -9.12, 46.26], [-7.61, -6.55, 46.03], [-7.67, -9.33, 45.51], [-3.52, -3.16, 45.16], [-2.86, -7.68, 45.05], [-4.63, -1.31, 43.92], [-2.34, -0.86, 43.82], [-9.68, -9.5, 43.42], [-8.1, -7.4, 43.07], [-4.71, -9.7, 42.66], [-3.75, -3.16, 42.38], [-4.1, -0.09, 41.82], [-8.05, -8.3, 41.53], [-1.39, -0.77, 41.13], [-3.09, -8.5, 40.77], [-7.16, -7.3, 40.37], [-3.25, -1.92, 40.3], [-6.61, -0.47, 39.14], [-4.34, -0.02, 39.07], [-3.5, -3.72, 38.66], [-1.92, -1.62, 38.31], [-6.72, -8.84, 37.91], [-7.4, -7.22, 37.62], [-9.38, -9.06, 37.07], [-1.87, -2.52, 36.78], [-6.67, -9.74, 36.37], [-3.46, -2.72, 36.02], [-2.6, -6.45, 35.64], [-5.23, -1.06, 35.54], [-5.35, -9.49, 34.4], [-3.03, -9.08, 34.3], [-7.08, -7.76, 33.86], [-3.93, -0.67, 33.38], [-8.69, -8.05, 33.16], [-1.3, -1.45, 32.91], [-3.32, -3.32, 32.21], [-3.83, -1.64, 31.88], [-8.72, -8.74, 31.55], [-5.42, -1.68, 31.18], [-2.85, -0.86, 30.6], [-2.21, -5.08, 31.22]], "largest_force_eV_per_A": 0.037}, "run_times": ["structure search with the learned potential PET-MAD and D3 (208 atoms): 617 s on 16 vCPUs (AMD EPYC).", "r²SCAN+rVV10 potentials and edges of a bulk crystal in our DFT code, 2 runs (12 to 28 atoms): 6 to 10 s each on 16 vCPUs (AMD EPYC).", "HSE06 band edges of a bulk crystal in our DFT code (28 atoms): 8 s on 60 vCPUs (AMD EPYC).", "HSE06 band edges of a bulk crystal in our DFT code (12 atoms): 10 s on 16 vCPUs (AMD EPYC).", "r²SCAN+rVV10 relaxation of a slab in our DFT code, 3 runs (96 to 208 atoms): 108 to 913 s each on 16 vCPUs (AMD EPYC, Intel Xeon).", "r²SCAN+rVV10 single point of a slab in our DFT code, 3 runs (96 to 208 atoms): 49 to 329 s each on 16 vCPUs (AMD EPYC, Intel Xeon)."]}